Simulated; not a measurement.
{"property": "how strain changes a point defect's energies", "host": "germanium", "formula": "Ge", "defect": "B on a site of Ge paired with Bi on a site of Ge", "symbol": "B_Ge–Bi_Ge", "method": "Plane-wave PAW DFT, in a supercell of 256 sites with one k-point away from Γ, Gaussian smearing of 0.01 eV and no symmetry, at 0 K and without vibrations, dispersion or spin–orbit coupling. Each charge starts from its own lowest site, structure and spin, which a search of many sites, rebonded shapes and random moves had found in r²SCAN and HSE06, without strain and with an older build. HSE06 relaxed the atoms to 0.005 eV/Å without strain, and to 0.01 at each strain of the series. DD-r²SCAN and r²SCAN each moved the atoms again, without strain. Each method has its own lattice and elastic constants, and its cutoff's middle is 390 eV in HSE06, 450 eV in DD-r²SCAN and 450 eV in r²SCAN. DD-r²SCAN is a dielectric-dependent global hybrid on r²SCAN, whose 5.8% of exact exchange is the inverse of r²SCAN's optical permittivity. Each relaxed cell was searched for lower electronic states. A strained one starts from the unstrained structure and magnetic order, so another form may come lower under strain. Dipoles come from the stress less the perfect supercell's, averaged over the defect's own symmetry.", "known_error": "Against measurements, and as a share of their mean size, HSE06 missed the volumes of 12 dopants in Si, Ge, GaAs and diamond by 20% on average, the pressure shifts of 16 levels in Si, Ge, GaAs and InP by 19%, and the traceless dipoles of 6 defects in Si and diamond by 26%, with every clear sign right. Most of those levels' shifts are largely the band's own. No other host was checked, and so no oxide or nitride.", "definitions": "Strain and stress are positive in tension. The conventional cell's a lies along x and its b in the plane of x and y, and tensors are listed as xx, yy, zz, yz, xz and xy. The elastic dipole is minus the formation energy's slope in the strain, with the atoms' chemical potentials fixed. The relaxation volume is that energy's slope in the pressure, where 1 Å³ is 6.24 meV/GPa. It's the crystal's change of volume at a fixed number of sites. An atom's listed neighbours are only its nearest, and may leave out bonds that are over about a tenth longer. Germanium's gap and conduction edge are taken at L, as in the real crystal, though a method can put Γ lower. Under biaxial strain the crystal is a film on the named plane with a free face, and under uniaxial stress a bar along the named direction with free sides, both by linear elasticity. Slopes are for the printed orientation under each equivalent plane or direction. The series takes at each sign the one that lowers the energy most, as if the defect could turn.", "notes": ["In this host relaxation volumes, and the slopes that follow from them, depend on the supercell's size. In r²SCAN a larger supercell changed 9 of 13 tested states' relaxation volumes in this host by 12 to 36%."], "host_crystal": {"space_group": "Fd-3m", "a_b_c_Å": {"HSE06": [5.686, 5.686, 5.686], "DD-r²SCAN": [5.667, 5.667, 5.667], "r²SCAN": [5.676, 5.676, 5.676]}, "volume_per_atom_Å3": {"HSE06": 22.98, "DD-r²SCAN": 22.75, "r²SCAN": 22.86}, "bulk_modulus_GPa": {"HSE06": 72, "DD-r²SCAN": 74, "r²SCAN": 72}, "elastic_constants_in_HSE06_GPa": {"C11": 128, "C12": 44, "C44": 68}, "band_gap_eV": {"HSE06": 0.74, "DD-r²SCAN": 0.67, "r²SCAN": 0.43}, "gap_under_pressure_meV_per_GPa": {"HSE06": 50.6, "DD-r²SCAN": 48.3, "r²SCAN": 46.5}}, "states": [{"charge": 0, "net_spin_μB": 0, "structure_in_HSE06": {"point_group_within_0.04_Å": "3m", "in_words": "One Bi has 1 B at 2.42 Å and 3 Ge at 2.71 Å, and lies 0.27 Å from a site of Ge, which in the perfect crystal has 4 neighbours at a mean 2.46 Å. One B has 3 Ge at 2.14 Å and 1 Bi at 2.42 Å, and lies 0.22 Å from a site of Ge, which in the perfect crystal has 4 neighbours at a mean 2.46 Å.", "nearest_atoms_Å": ["Bi -0.70 0.70 -0.70", "B 0.70 -0.70 0.70", "Ge -0.66 -1.86 1.86", "Ge 1.86 0.66 1.86", "Ge 1.86 -1.86 -0.66", "Ge -2.35 -0.68 -2.35", "Ge 0.68 2.35 -2.35", "Ge -2.35 2.35 0.68"]}, "Bader_charges_and_volumes_in_HSE06": "Bi +0.10 e and 31.6 Å³; B -0.37 e and 13.5 Å³", "elastic_dipole_eV": {"HSE06": [-3.0, -3.0, -3.0, -0.7, 0.7, -0.7], "DD-r²SCAN": [-2.5, -2.5, -2.5, -0.7, 0.7, -0.7], "r²SCAN": [-2.4, -2.4, -2.4, -0.7, 0.7, -0.7]}, "relaxation_volume_Å3": {"HSE06": -6.6, "DD-r²SCAN": -5.4, "r²SCAN": -5.3}, "slopes_of_the_formation_energy": {"meV_per_%_of_biaxial_strain": {"(0 0 1), (0 1 0), (1 0 0)": {"HSE06": 39, "DD-r²SCAN": 32, "r²SCAN": 31}}, "meV_per_%_of_strain_under_uniaxial_stress": {"[1 1 0], [1 0 -1], [0 1 1]": {"HSE06": 26, "DD-r²SCAN": 23, "r²SCAN": 22}, "[1 -1 0], [1 0 1], [0 1 -1]": {"HSE06": 12, "DD-r²SCAN": 9, "r²SCAN": 8}}}}], "agreement_of_the_methods": "Each of the defect's volumes and slopes has 3 methods. Of the 4 that aren't close to zero, they agree on every sign, and their range is a median 19% of the largest size.", "series_in_HSE06": {"hydrostatic_pressure": {"volume_change_%": [-1.5, 0.0, 1.5], "pressure_GPa": [1.13, 0.0, -1.04], "band_gap_eV": [0.796, 0.74, 0.686], "charge_0": {"change_in_formation_energy_meV": [-46, 0, 43], "mean_distance_from_Bi_to_its_1_nearest_B_Å": [2.401, 2.415, 2.429], "mean_distance_from_B_to_its_3_nearest_Ge_Å": [2.125, 2.136, 2.147]}}, "biaxial_strain_on_(0 0 1)_unless_another_is_named": {"strain_%": [-2.0, -1.0, 0.0, 1.0, 2.0], "stress_GPa": [-3.05, -1.47, 0.0, 1.36, 2.62], "volume_change_per_unit_strain": 1.3, "band_gap_eV": [0.715, 0.735, 0.74, 0.598, 0.45], "charge_0": {"change_in_formation_energy_meV": [-82, -40, 0, 38, 72], "mean_distance_from_Bi_to_its_1_nearest_B_Å": [2.391, 2.403, 2.415, 2.428, 2.441], "mean_distance_from_B_to_its_3_nearest_Ge_Å": [2.117, 2.126, 2.136, 2.145, 2.154]}}, "uniaxial_stress_along_[1 1 0]_unless_another_is_named": {"strain_%": [-1.0, 0.0, 1.0], "stress_GPa": [-1.42, 0.0, 1.35], "volume_change_per_unit_strain": 0.64, "band_gap_eV": [0.639, 0.74, 0.616], "charge_0": {"direction": ["[1 1 0]", null, "[1 -1 0]"], "change_in_formation_energy_meV": [-26, 0, 12], "mean_distance_from_Bi_to_its_1_nearest_B_Å": [2.415, 2.415, 2.429], "mean_distance_from_B_to_its_3_nearest_Ge_Å": [2.129, 2.136, 2.138]}}}, "run_times": ["HSE06 relaxation and search for lower states of the perfect supercell, in the DFT code (256 atoms): 84 s on one H200.", "HSE06 relaxation and search for lower states, in the DFT code (256 atoms): 96 s on one H100.", "HSE06 relaxations and searches for lower states under strain of the perfect supercell, in the DFT code, 4 runs (256 atoms): 146 to 266 s each on one H200.", "HSE06 relaxations and searches for lower states under strain, in the DFT code (256 atoms): 654 s on one H100.", "DD-r²SCAN relaxation and search for lower states of the perfect supercell, in the DFT code (256 atoms): 108 s on one H200.", "DD-r²SCAN relaxation and search for lower states, in the DFT code (256 atoms): 110 s on one H100.", "r²SCAN relaxation and search for lower states of the perfect supercell, in the DFT code (256 atoms): 252 s on 32 vCPUs (AMD EPYC).", "r²SCAN relaxation and search for lower states, in the DFT code (256 atoms): 484 s on 32 vCPUs (Intel Xeon 6975P-C)."]}